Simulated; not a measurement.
{"formula": "ZrNb3(PO4)6", "space_group": "R3", "property": "surface energy and band edges", "of": {"face": "(0 1 -1 2)", "terminations": ["O, with O at 0.09 Å and P2O4 at 1.29 Å beneath it as cut", "O, with O at 0.17 Å and P2O4 at 1.33 Å beneath it as cut"]}, "method": {"name": "r²SCAN on a slab", "program": "dft"}, "notes": ["The cut parts a slightly buckled plane of atoms, and a face that ends in the whole plane can have very different values.", "The cut breaks 3.8 Nb–O (1.95 to 2.01 Å) and 1.3 Zr–O (2.06 Å) bonds per nm², for the two new faces together.", "The slab's two sides differ, so its energy and stress are their means, and any pair of numbers is in the order of the terminations.", "The slab is bare and stoichiometric. A learned potential (PET-OMat) chose its cut.", "The remaining notes are on the crystal's structure and ground state.", "r²SCAN can choose the wrong magnetic order, or give one to a crystal that really has none."], "caution": "Some of these results are doubtful; see the notes after them.", "values": {"mean_surface_energy_J_per_m2": null, "ionisation_energy_eV": null, "electron_affinity_eV": null}, "structure": {"cell": {"a": 8.784, "c": 22.283}, "sites": [["Zr", "3a", 0, 0, 0.0003], ["Nb", "3a", 0, 0, 0.2186], ["Nb", "3a", 0, 0, 0.502], ["Nb", "3a", 0, 0, 0.7189], ["P", "9b", 0.0492, 0.3834, 0.7769], ["P", "9b", 0.0566, 0.6747, 0.2776], ["O", "9b", 0.0066, 0.8222, 0.5547], ["O", "9b", 0.0257, 0.8314, 0.2683], ["O", "9b", 0.0431, 0.2083, 0.056], ["O", "9b", 0.042, 0.2075, 0.7691], ["O", "9b", 0.154, 0.4728, 0.1207], ["O", "9b", 0.1596, 0.7072, 0.6172], ["O", "9b", 0.1606, 0.4748, 0.833], ["O", "9b", 0.1706, 0.7117, 0.3332]], "relaxed_in": "r²SCAN", "starting_structure": "a guess, made by putting other elements into another crystal's structure, and relaxing or resizing it with learned potentials", "slab": {"atoms": 102, "thickness_A": 18.8, "surface_cell": {"a": 8.78, "b": 8.99, "gamma": 90.0}}}, "ground_state": {"method": "r²SCAN", "program": "dft", "energy_above_hull_meV_per_atom": 0, "magnetic_order": "ferromagnetic"}, "notes_on_the_results": {"notes": ["As cut, the slab seems to have an electric field inside, from a polar cut or from charge that passes between its sides, and it wasn't relaxed. Another termination of this face needn't have one. Such a field tilts a slab's levels, and makes its energy depend on its thickness. So its figures are unreliable, and none is given as a value.", "The remaining notes are on the crystal's structure and ground state.", "Without a U, the gap in r²SCAN of a compound with moments on an open d shell can be several times too narrow."], "on_the_method": {"known_error": "None applies, since it gives no value."}}, "run_times": {"this_property": ["The learned potential PET-OMat, first guess at the structure, which DFT may not use (34 atoms): 22 s on 4 vCPUs (AMD EPYC).", "The learned potential PET-OMat, screening and relaxations of candidate slabs, 7 runs: from 11 s (at most 96 atoms) to 16 min (at most 200 atoms, 12 faces) on 16 vCPUs, summing to 31 min.", "r²SCAN single point, 30 runs (spin-polarised): from 78 s (34 atoms, 96 k-points) to 35 min (102 atoms, 49 k-points, cell with vacuum) on 16 vCPUs, summing to 5.5 h.", "r²SCAN single point, 7 runs (170 atoms, spin-polarised, cell with vacuum): from 25 min to 37 min (both of those: 35 k-points) on 32 vCPUs (Intel Xeon), summing to 3.4 h.", "r²SCAN relaxation in a fixed cell, 14 runs (spin-polarised, cell with vacuum): from 4.4 min (68 atoms, 9 k-points, 9 steps) to 52 min (170 atoms, 6 k-points, 23 steps) on 16 vCPUs, summing to 4.1 h.", "r²SCAN relaxation in a fixed cell, 3 runs (170 atoms, 15 k-points, spin-polarised, cell with vacuum): from 17 min (6 steps) to 60 min (17 steps) on 32 vCPUs (Intel Xeon), summing to 1.7 h.", "r²SCAN single point with band energies, 4 runs (spin-polarised): from 14 s (34 atoms, 16 k-points, bands at 1 k-point) to 35 min (170 atoms, 12 k-points, bands at 17 k-points, cell with vacuum) on 16 vCPUs (Intel Xeon), summing to 68 min.", "r²SCAN single point with band energies, 3 runs (170 atoms, bands at 17 k-points, spin-polarised, cell with vacuum): from 36 min (35 k-points) to 44 min (28 k-points) on 32 vCPUs (Intel Xeon), summing to 2.0 h.", "HSE06 single point with band energies, 3 runs (34 atoms, 16 k-points, spin-polarised): from 96 s (bands at 3 k-points) to 10 min (bands at 19 k-points) on 16 vCPUs, summing to 15 min.", "PBEsol+U single point, 2 runs (34 atoms, 9 k-points, spin-polarised): 25 s each on 4 vCPUs (AMD EPYC).", "PBEsol+U search for the lowest filling of the orbitals (34 atoms, 9 k-points, spin-polarised, light settings): 3.9 min on 4 vCPUs (AMD EPYC).", "HSE06 single point with band energies (34 atoms, 16 k-points, bands at 18 k-points, spin-polarised): 5.5 min on 16 vCPUs (AMD EPYC).", "HSE06 single point, 5 runs (spin-polarised, cell with vacuum): from 10 min (102 atoms, 4 k-points) to 40 min (102 atoms, 6 k-points) on 16 vCPUs (Intel Xeon), summing to 2.0 h.", "Together these used 444 vCPU-hours.", "These runs were for 7 cuts of its faces together."]}}